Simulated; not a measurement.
{"material": "amorphous Si₁₈Ga₁₂Te₇₀", "family": "chalcogenide glasses", "design": {"Ge": 0, "As": 0, "Sb": 0, "Si": 18, "Ga": 12, "chalcogens": {"Te": 100}}, "nominal_atomic_percent": {"Si": 18, "Ga": 12, "Te": 70.0}, "method": "One small cell of this glass, which a learned potential quenched from the melt. r²SCAN-D3 in the DFT code relaxed the atoms without spin, in a cell whose volume the potential had set, and HSE06 was run on the result. A gap lies between a cell's highest filled and lowest empty levels at Γ. The gap without tail states leaves about four orbitals per hundred atoms out of each band. The formation energy is from the elements' crystals, with no correction. The quench is many orders of magnitude faster than any real melt's, and the glass has no hydrogen or pores, so a deposited film may be denser or lighter. This composition may crystallise or unmix when it is really melted. In tests r²SCAN-D3 lowered the potential's resting cells by 20 to 75 meV/atom, so the potential's structures are approximate.", "check_against_measurements": "None of these values has been checked against measurements.", "atoms_in_the_cell": {"Ga": 10, "Si": 15, "Te": 57}, "shows_crystalline_order": false, "formation_energy_ev_per_atom": -0.053, "r2scan_gap_ev": 0.197, "r2scan_gap_without_tail_states_ev": 1.176, "hse06_gap_ev": 0.304, "hse06_gap_without_tail_states_ev": 1.585, "relaxation": {"converged": true, "steps": 26, "energy_change_ev": -1.98, "largest_force_left_ev_per_angstrom": 0.053}, "structure_from_the_learned_potential": {"cubic_cell_side_angstrom": 14.342, "positions_angstrom": {"Ga": [[3.45, 8.514, 0.658], [5.729, 5.692, 3.021], [13.105, 5.777, 7.672], [5.383, 5.431, 13.946], [5.158, 10.315, 6.347], [2.139, 1.947, 4.538], [7.605, 12.0, 12.385], [7.581, 3.103, 1.955], [4.829, 5.586, 7.202], [5.07, 13.972, 10.196]], "Si": [[13.154, 13.309, 10.655], [6.575, 2.617, 8.616], [9.36, 6.731, 12.599], [13.616, 10.85, 8.445], [11.093, 9.101, 6.382], [14.221, 0.106, 2.242], [8.046, 10.888, 4.753], [12.038, 6.956, 0.871], [4.629, 11.82, 13.505], [4.639, 2.122, 7.393], [10.497, 13.126, 2.124], [12.869, 2.111, 5.527], [1.914, 8.358, 7.547], [10.226, 0.663, 3.464], [13.437, 2.078, 3.268]], "Te": [[12.462, 6.43, 3.333], [0.667, 1.821, 6.752], [8.783, 8.563, 11.065], [12.859, 12.318, 2.453], [7.201, 4.981, 8.027], [0.28, 9.358, 2.414], [12.279, 1.344, 10.579], [13.29, 10.32, 5.992], [0.596, 12.948, 8.896], [11.264, 2.568, 2.131], [9.514, 11.038, 6.82], [0.199, 0.73, 14.129], [11.541, 5.839, 11.591], [11.298, 0.139, 5.704], [13.982, 12.616, 12.957], [0.103, 5.084, 9.966], [9.263, 0.398, 10.477], [4.011, 7.585, 8.822], [7.515, 4.89, 12.342], [10.298, 7.885, 4.298], [6.176, 12.484, 5.249], [5.745, 2.053, 10.944], [2.061, 13.929, 3.349], [8.103, 4.993, 3.651], [12.754, 4.92, 13.896], [1.826, 7.098, 2.143], [6.312, 13.618, 13.969], [11.199, 7.551, 8.368], [5.921, 7.58, 1.1], [0.48, 8.95, 9.576], [3.866, 14.135, 7.862], [10.02, 11.436, 13.135], [0.559, 2.406, 10.528], [5.559, 10.108, 8.921], [2.544, 10.235, 5.973], [9.534, 7.322, 0.699], [6.808, 8.699, 5.016], [13.227, 9.016, 0.037], [3.141, 3.897, 8.326], [3.293, 11.101, 1.138], [2.714, 8.101, 12.508], [7.339, 12.513, 9.775], [3.22, 5.439, 12.494], [0.947, 3.694, 2.976], [8.879, 3.075, 14.016], [11.54, 4.06, 6.372], [6.078, 9.892, 12.674], [8.936, 11.136, 2.381], [3.233, 12.713, 11.623], [4.017, 6.344, 4.837], [0.774, 6.572, 6.167], [4.964, 3.577, 1.472], [4.728, 2.345, 4.907], [10.207, 14.024, 14.107], [7.749, 0.92, 3.423], [8.609, 1.304, 7.947], [11.561, 11.527, 9.762]]}}, "structure_relaxed_by_dft": {"cubic_cell_side_angstrom": 14.342, "positions_angstrom": {"Ga": [[3.326, 8.294, 0.349], [5.631, 5.264, 2.944], [13.145, 6.056, 7.785], [5.185, 4.939, 13.834], [5.21, 10.189, 5.775], [2.533, 1.954, 4.453], [7.807, 12.447, 12.758], [7.684, 2.81, 1.833], [4.531, 5.403, 6.889], [5.055, 13.672, 10.226]], "Si": [[13.096, 13.443, 10.581], [6.319, 2.54, 8.856], [8.84, 6.657, 12.927], [13.5, 10.898, 8.411], [10.93, 9.098, 6.374], [0.208, 0.252, 2.284], [7.958, 11.069, 4.463], [11.751, 7.166, 0.893], [4.801, 11.608, 13.585], [4.608, 1.836, 7.477], [10.9, 13.383, 2.407], [13.164, 2.332, 5.694], [1.88, 8.559, 7.324], [10.511, 0.817, 3.833], [13.736, 2.186, 3.393]], "Te": [[12.438, 6.75, 3.318], [1.119, 1.803, 6.792], [7.571, 8.423, 11.601], [13.225, 12.486, 2.581], [6.67, 4.965, 8.355], [0.142, 9.385, 2.029], [12.018, 1.399, 10.387], [12.982, 10.525, 5.952], [0.372, 13.105, 8.645], [11.457, 2.795, 2.49], [9.052, 10.783, 6.768], [0.574, 0.992, 14.163], [11.097, 6.31, 11.802], [11.654, 0.304, 6.041], [14.266, 12.982, 12.827], [14.172, 5.442, 10.158], [9.082, 0.252, 10.373], [3.882, 7.498, 8.528], [7.441, 4.567, 12.427], [10.076, 7.696, 4.402], [6.191, 12.623, 5.311], [5.406, 1.786, 11.091], [2.362, 13.936, 3.379], [8.087, 4.746, 3.555], [12.382, 5.118, 13.919], [1.454, 7.039, 1.653], [6.063, 13.674, 14.24], [11.147, 7.734, 8.445], [5.631, 7.075, 0.937], [0.659, 9.166, 9.456], [3.965, 13.817, 7.852], [10.368, 12.45, 13.06], [0.197, 2.741, 10.499], [6.124, 9.084, 8.007], [2.579, 10.353, 5.72], [9.216, 7.377, 0.972], [6.685, 8.99, 3.887], [12.757, 9.294, 14.23], [2.853, 3.659, 8.16], [3.357, 10.789, 1.112], [3.135, 7.846, 12.157], [7.408, 12.348, 10.098], [2.992, 5.128, 12.474], [1.263, 3.801, 3.095], [8.832, 2.462, 13.825], [11.767, 4.197, 6.549], [7.001, 10.115, 13.735], [9.438, 11.337, 2.393], [3.647, 11.774, 11.39], [3.994, 6.355, 4.582], [0.632, 6.781, 6.091], [5.037, 3.081, 1.403], [5.027, 2.316, 5.077], [10.917, 0.376, 0.214], [8.028, 0.858, 3.626], [8.502, 1.548, 8.065], [11.686, 11.346, 10.129]]}}, "run_times": ["a learned potential's quench at 0.5 K/ps in LAMMPS, 4 melts to a run, 4 runs (400 atoms): 4,754 to 4,927 s each on 4 vCPUs (AMD EPYC).", "a learned potential's quench of 6 small cells in LAMMPS (80 atoms): 199 s on 4 vCPUs (AMD EPYC).", "r²SCAN-D3 relaxation, 6 runs (80 to 83 atoms): 362 to 751 s each on 16 vCPUs (AMD EPYC, Intel Xeon).", "r²SCAN-D3 single point, 6 runs (80 to 83 atoms): 11 to 20 s each on 16 vCPUs (AMD EPYC, Intel Xeon).", "HSE06 single point, 6 runs (80 to 83 atoms): 28 to 149 s each on 16 vCPUs (AMD EPYC, Intel Xeon)."]}